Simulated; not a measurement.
{"formula": "Eu3P2S8", "space_group": "R-3c", "property": "magnetic ground state among collinear orders", "method": {"name": "r²SCAN+rVV10", "program": "dft", "known_error": "On compounds whose moments are Eu's in our tests, it told rightly whether a magnet has a net moment or is an antiferromagnet in 40 of 65, gave a net moment to 25 of the 51 antiferromagnets, and gave moments to all 6 that have no magnetic order. Its competing phases and elements may have used any of our builds. Put on one zero, their energies agreed within 0.13 meV per atom in nine of ten, but about one magnetic run in fifty ended in another state."}, "notes": ["The moments are spins alone, and a site's is that within a sphere whose radius is about 0.4 of its atom's shortest bond.", "r²SCAN can make the volume of a compound of divalent Eu 5% too small.", "r²SCAN puts europium's filled 4f states too high, so the real gap may be much wider than r²SCAN's."], "caution": "Some of these results are doubtful; see the notes after them.", "values": {"magnetic_order": "ferromagnetic", "kind_of_order_is_decided_in_this_method": true, "net_moment_μB_per_formula_unit": 21.0, "magnetisation_T": 0.77, "site_moments_μB": {"Eu": 6.82}, "list_of_orders": [{"order": "parallel spins", "energy_meV_per_magnetic_atom": 0}, {"order": "spins opposed in none of the Eu–Eu pairs at 5.00 Å, none at 5.34 Å, half at 5.36 Å and half at 5.46 Å", "energy_meV_per_magnetic_atom": 1.0}, {"order": "spins opposed in 2/3 of the Eu–Eu pairs at 5.00 Å, 1/3 at 5.34 Å, half at 5.36 Å and 1/6 at 5.46 Å", "energy_meV_per_magnetic_atom": 1.3}, {"order": "spins opposed in 1/3 of the Eu–Eu pairs at 5.00 Å, 1/3 at 5.34 Å, 1/3 at 5.36 Å and 1/3 at 5.46 Å", "energy_meV_per_magnetic_atom": 1.4}]}, "structure": {"cell": {"a": 9.051, "c": 27.054}, "sites": [["Eu", "18e", 0.3188, 0, 0.25], ["P", "12c", 0, 0, 0.1591], ["S", "12c", 0, 0, 0.0823], ["S", "36f", 0.0362, 0.2296, 0.6837]], "relaxed_in": "r²SCAN+rVV10", "starting_structure": "a guess, made by putting other elements into another crystal's structure, and relaxing or resizing it with learned potentials"}, "ground_state": {"method": "r²SCAN+rVV10", "program": "dft", "energy_above_hull_meV_per_atom": 13}, "notes_on_the_results": {"notes": ["By their coarse meshes of k-points, the list's energies can be several meV off.", "Learned potentials relaxed some other structures of this formula and put them higher, and DFT didn't calculate them, so one may still be lower.", "This is the lowest state found from 13 collinear starts. The list's distances and energies, per Eu, are from rougher runs with fewer k-points, on the structure relaxed from parallel spins. With the full k-points, and relaxed only where that promised a gain, the best other state lies 1.0 meV per Eu higher. The list leaves out further states, from +1.9 up."]}}